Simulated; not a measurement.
{"material": "R-3c Ga₂O₃(01-12) on Cmcm Ta₃N₅(110)", "family": "junctions of semiconductors and insulators", "design": {"substrate": "Ta3N5", "film": "Ga2O3 R-3c", "fit": 1}, "method": "One abrupt interface between two stoichiometric slabs in vacuum, at 0 K, with the film strained to the substrate. Indices are on the axes of each space group's standard setting. Each crystal was relaxed beforehand in r²SCAN+rVV10 in VASP. The learned potential PET-MAD ranked its faces and endings, and with D3 chose the arrangement, and but for magnetic metals and some other magnets set the film's thinning and inner displacements and each slab's far face, which DFT holds as they are. r²SCAN+rVV10 in our DFT code (PAW, 480 eV, dipole correction) relaxed up to 6 Å on each side of the interface, and the same atoms of each slab alone, for up to three pairs of endings. The values are those of the pair with the highest work of separation less the cost of its two cuts, which is the potential's less what the bare slabs gain in DFT. Band edges are those of the unstrained bulk crystals in HSE06, plus any spin–orbit shift from r²SCAN in VASP, lined up by the atoms' potentials in each slab's middle, and followed to the interface along any field there.", "check_against_measurements": {"summary": "The valence offsets were compared with published measurements on 103 pairs, whatever face was measured, and the conduction offsets on 40, many of them derived from measured gaps. They were 0.91 and 0.93 eV off (root mean square). Half of the valence offsets were within 0.38 eV, but 19 missed by over 1 eV, and the worst by 3.9 eV. Sorted afterwards, those with a face that is said to be made neutral by a partly filled plane, or with a warning of a field, did no better than predicting no change, and those with a gap of over 6 eV were about 1.2 eV off. The work and the dipole are unchecked. About a fifth of the library was added after this comparison: most of its magnets, ordered alloys and semimetals, every crystal of over 24 atoms, and those with Pr, Nd or a noble gas.", "properties": {"valence offset": {"bar": "missed, with a mean error in a change of 0.92 eV, against a bar of 0.35 and 1.76 for predicting no change", "least_change_taken_as_resolved": "0.95 eV"}, "conduction offset": {"bar": "missed, with a mean error in a change of 0.70 eV, against a bar of 0.35 and 1.42 for predicting no change", "least_change_taken_as_resolved": "0.95 eV"}}}, "known_limit": "Our DFT code often warns that a k-mesh, which is shifted off Γ, lacks the crystal's symmetry. For 107 bulk crystals with that warning, the HSE06 gaps were within 0.1 eV of VASP's. Its effect on the slabs is untested.", "warnings": ["Nothing tests how far the two crystals would react in time, or whether this interface could be grown. Other faces, endings or oxygen contents can give very different values."], "substrate": {"formula": "Ta3N5", "space_group": "Cmcm", "lattice_lengths_A": [3.874, 10.24, 10.272], "face": "(110)", "cells_in_the_ending": 1, "outer_planes_before_relaxing": "N₃, Ta₃ at 0.6 Å, N₂ at 0.9 Å, N₂ at 1.3 Å", "on_the_relaxed_bare_face": "each element's outermost atom lies at a depth of 0.0 Å for N and 0.5 Å for Ta", "hse06_gap_eV": 2.24, "r2scan_rvv10_gap_without_spin_orbit_coupling_eV": 1.58, "spin_orbit_coupling_included": true, "bare_ionisation_energy_eV": 6.24, "bare_electron_affinity_eV": 4.01}, "film": {"formula": "Ga2O3", "space_group": "R-3c", "lattice_lengths_A": [4.985, 4.985, 13.421], "face": "(01-12)", "cells_in_the_ending": 1, "outer_planes_before_relaxing": "O₂, Ga₂ at 0.3 Å, O₂ at 1.1 Å, Ga₂ at 1.9 Å", "on_the_relaxed_bare_face": "each element's outermost atom lies at a depth of 0.0 Å for O and 0.4 Å for Ga", "note": "The lattice lengths are the unstrained crystal's, and the bare levels the strained film's.", "hse06_gap_eV": 4.63, "r2scan_rvv10_gap_without_spin_orbit_coupling_eV": 3.53, "spin_orbit_coupling_included": true, "bare_ionisation_energy_eV": 8.16, "bare_electron_affinity_eV": 3.53}, "fit": "2 cells of Ga₂O₃(01-12) on 1 of Ta₃N₅(110), with [01-1-1] along [1-10], in 56.2 Å² and 212 atoms; the film is strained by +3.0% and +2.9% in the plane and −2.7% along its normal", "values": {"valence_offset_eV": -2.19, "conduction_offset_eV": 0.2, "work_of_separation_J_per_m2": 1.75, "shortest_distance_across_A": 1.87, "interface_dipole_eV": -0.28, "alignment": "straddling (type I), with the lower conduction edge in Ta₃N₅ and the higher valence edge in Ta₃N₅"}, "standard_errors": {}, "definitions": {"valence_offset_eV": "The film's valence edge less the substrate's.", "conduction_offset_eV": "The film's conduction edge less the substrate's.", "work_of_separation_J_per_m2": "The energy to part the interface into two relaxed slabs, with the film still strained.", "shortest_distance_across_A": "The shortest distance between an atom of the substrate and one of the film.", "interface_dipole_eV": "How far joining raises the film's levels against the substrate's, from where a common vacuum level puts them."}, "search": ["the learned potential PET-MAD, with D3's dispersion, relaxed 32 placings, and has a work of separation of 1.79 J/m² for this one", "Ta₃N₅ ends, before relaxing and in one cell of its face, in N₃, Ta₃ at 0.6 Å, N₂ at 0.9 Å, N₂ at 1.3 Å", "Ga₂O₃ ends, before relaxing and in one cell of its face, in O₂, Ga₂ at 0.3 Å, O₂ at 1.1 Å, Ga₂ at 1.9 Å"], "other_endings": [], "bonding": "shortest distance across 1.87 Å (Ga–N, the film's atom first); contacts within 1.17 times their covalent radii and 0.7 Å of both atoms' shortest: Ga–N 5.3 per nm² at 1.87–2.11 Å, O–Ta 5.3 per nm² at 2.07–2.27 Å", "structure": {"cell_A": [[5.474, 0.0, 0.0], [0.0, 10.272, 0.0], [0.0, 0.0, 56.0]], "symbols": "N N N Ta Ta Ta N N N N Ta Ta Ta N N N N N N Ta Ta Ta N N N N Ta Ta Ta N N N N N N Ta Ta Ta N N N N Ta Ta Ta N N N N N N Ta Ta Ta N N N N Ta Ta Ta N N N N N N Ta Ta Ta N N N N Ta Ta Ta N N N N N N Ta Ta Ta N N N N Ta Ta Ta N N N N N N Ta Ta Ta N N N N Ta Ta Ta N N N O O Ga Ga O O Ga Ga O O O O Ga Ga O O Ga Ga O O O O Ga Ga O O Ga Ga O O O O Ga Ga O O Ga Ga O O O O Ga Ga O O Ga Ga O O O O Ga Ga O O Ga Ga O O O O Ga Ga O O Ga Ga O O O O Ga Ga O O Ga Ga O O O O Ga Ga O O Ga Ga O O O O Ga Ga O O Ga Ga O O", "substrate_atoms": 112, "positions_from_the_learned_potential_A": [[0.02, 9.51, 7.19], [0.02, 5.9, 7.19], [0.72, 2.57, 7.49], [0.86, 7.7, 7.72], [1.36, 4.5, 7.91], [1.37, 0.64, 7.91], [2.43, 9.01, 8.03], [2.42, 6.4, 8.03], [3.3, 1.21, 8.39], [3.3, 3.93, 8.39], [4.07, 5.76, 8.67], [4.07, 9.65, 8.67], [4.64, 2.57, 8.94], [5.16, 7.7, 9.21], [0.37, 0.75, 9.48], [0.37, 4.38, 9.48], [3.91, 9.51, 10.78], [3.91, 5.9, 10.78], [4.57, 2.57, 11.04], [4.96, 7.7, 11.24], [0.09, 4.53, 11.47], [0.09, 0.61, 11.47], [0.92, 9.05, 11.82], [0.92, 6.36, 11.82], [1.83, 1.22, 12.09], [1.83, 3.91, 12.09], [2.66, 5.75, 12.4], [2.66, 9.66, 12.4], [3.27, 2.57, 12.63], [3.65, 7.7, 12.78], [4.33, 0.76, 13.04], [4.33, 4.38, 13.04], [2.53, 9.52, 14.42], [2.53, 5.89, 14.42], [3.21, 2.57, 14.68], [3.6, 7.7, 14.83], [4.2, 4.52, 15.06], [4.2, 0.62, 15.06], [5.03, 9.05, 15.37], [5.03, 6.36, 15.37], [0.46, 1.22, 15.71], [0.46, 3.91, 15.71], [1.29, 5.75, 16.03], [1.29, 9.66, 16.03], [1.89, 2.57, 16.26], [2.28, 7.7, 16.4], [2.96, 0.76, 16.66], [2.96, 4.38, 16.66], [1.16, 9.52, 18.05], [1.16, 5.89, 18.05], [1.84, 2.57, 18.31], [2.23, 7.7, 18.45], [2.83, 4.52, 18.68], [2.83, 0.62, 18.68], [3.66, 9.05, 19.0], [3.66, 6.36, 19.0], [4.56, 1.22, 19.34], [4.56, 3.91, 19.34], [5.39, 5.75, 19.65], [5.39, 9.66, 19.65], [0.52, 2.57, 19.88], [0.91, 7.7, 20.02], [1.59, 0.76, 20.28], [1.59, 4.38, 20.28], [5.26, 9.52, 21.67], [5.26, 5.89, 21.67], [0.47, 2.57, 21.93], [0.86, 7.7, 22.08], [1.46, 4.52, 22.3], [1.46, 0.62, 22.3], [2.29, 9.05, 22.62], [2.29, 6.36, 22.62], [3.19, 1.22, 22.96], [3.19, 3.91, 22.96], [4.02, 5.75, 23.27], [4.02, 9.66, 23.27], [4.63, 2.57, 23.5], [5.01, 7.7, 23.65], [0.22, 0.76, 23.91], [0.22, 4.38, 23.91], [3.89, 9.52, 25.3], [3.89, 5.89, 25.3], [4.58, 2.57, 25.55], [4.96, 7.7, 25.7], [0.09, 4.52, 25.93], [0.09, 0.62, 25.93], [0.92, 9.05, 26.18], [0.92, 6.36, 26.25], [1.81, 1.24, 26.53], [1.83, 3.91, 26.56], [2.65, 5.75, 26.92], [2.64, 9.7, 26.8], [3.27, 2.61, 27.18], [3.64, 7.7, 27.25], [4.31, 0.79, 27.52], [4.34, 4.34, 27.59], [2.47, 9.56, 28.75], [2.45, 5.85, 28.91], [3.12, 2.6, 29.29], [3.54, 7.7, 29.29], [4.13, 4.49, 29.72], [4.25, 0.66, 29.55], [4.9, 9.08, 29.97], [4.98, 6.32, 29.74], [0.49, 1.31, 29.96], [0.23, 3.91, 30.81], [1.25, 5.93, 30.54], [1.37, 9.65, 30.25], [1.9, 2.54, 30.96], [2.01, 7.79, 30.61], [2.8, 0.55, 31.09], [2.77, 4.59, 31.21], [0.87, 6.32, 48.81], [3.61, 7.4, 48.81], [1.79, 7.92, 48.39], [4.53, 0.67, 48.39], [3.1, 9.75, 47.87], [0.36, 9.1, 47.87], [1.53, 0.36, 47.1], [4.27, 8.22, 47.1], [2.26, 7.31, 46.63], [5.0, 6.41, 46.63], [4.1, 8.94, 45.33], [1.36, 9.91, 45.33], [4.83, 0.45, 44.94], [2.1, 8.13, 44.94], [0.61, 7.14, 44.23], [3.34, 6.58, 44.23], [4.59, 8.15, 43.51], [1.85, 0.44, 43.51], [5.34, 9.93, 43.16], [2.6, 8.92, 43.16], [1.69, 6.35, 41.77], [4.42, 7.36, 41.77], [2.43, 8.14, 41.42], [5.17, 0.44, 41.42], [3.68, 9.7, 40.7], [0.94, 9.15, 40.7], [2.18, 0.45, 39.98], [4.92, 8.14, 39.98], [2.93, 7.37, 39.63], [0.2, 6.35, 39.63], [4.76, 8.92, 38.24], [2.01, 9.93, 38.24], [0.03, 0.43, 37.89], [2.76, 8.14, 37.89], [1.29, 7.15, 37.19], [4.02, 6.6, 37.17], [5.28, 8.18, 36.46], [2.51, 0.43, 36.47], [0.55, 9.96, 36.06], [3.27, 8.93, 36.01], [2.36, 6.34, 34.75], [5.28, 7.36, 34.79], [2.91, 8.12, 34.34], [0.46, 0.6, 34.31], [4.57, 9.82, 33.49], [1.62, 9.25, 33.44], [3.07, 0.49, 32.95], [5.47, 8.09, 33.05], [3.7, 7.39, 32.75], [0.91, 6.43, 32.52], [0.87, 1.18, 48.81], [3.61, 2.26, 48.81], [1.79, 2.78, 48.39], [4.53, 5.81, 48.39], [3.1, 4.61, 47.87], [0.36, 3.97, 47.87], [1.53, 5.5, 47.1], [4.27, 3.08, 47.1], [2.26, 2.18, 46.63], [5.0, 1.27, 46.63], [4.1, 3.81, 45.33], [1.36, 4.78, 45.33], [4.83, 5.59, 44.94], [2.1, 3.0, 44.94], [0.61, 2.0, 44.23], [3.34, 1.44, 44.23], [4.59, 3.01, 43.51], [1.85, 5.57, 43.51], [5.34, 4.8, 43.16], [2.6, 3.79, 43.16], [1.69, 1.22, 41.77], [4.42, 2.23, 41.77], [2.43, 3.0, 41.42], [5.17, 5.58, 41.42], [3.68, 4.57, 40.7], [0.94, 4.01, 40.7], [2.18, 5.58, 39.98], [4.92, 3.0, 39.98], [2.93, 2.23, 39.63], [0.2, 1.22, 39.63], [4.76, 3.78, 38.24], [2.01, 4.79, 38.24], [0.03, 5.57, 37.89], [2.76, 3.01, 37.89], [1.28, 2.0, 37.14], [4.0, 1.43, 37.16], [5.24, 3.01, 36.45], [2.53, 5.58, 36.5], [0.53, 4.79, 36.14], [3.25, 3.8, 36.1], [2.36, 1.19, 34.68], [5.05, 2.27, 34.71], [2.94, 3.03, 34.4], [0.46, 5.6, 34.42], [4.41, 4.68, 33.69], [1.57, 4.14, 33.67], [2.95, 5.61, 32.94], [5.3, 3.22, 32.86], [3.48, 2.42, 32.62], [0.91, 1.72, 32.54]], "relaxed_positions_A": [[0.02, 9.51, 7.19], [0.02, 5.9, 7.19], [0.72, 2.57, 7.49], [0.86, 7.7, 7.72], [1.36, 4.5, 7.91], [1.37, 0.64, 7.91], [2.43, 9.01, 8.03], [2.42, 6.4, 8.03], [3.3, 1.21, 8.39], [3.3, 3.93, 8.39], [4.07, 5.76, 8.67], [4.07, 9.65, 8.67], [4.64, 2.57, 8.94], [5.16, 7.7, 9.21], [0.37, 0.75, 9.48], [0.37, 4.38, 9.48], [3.91, 9.51, 10.78], [3.91, 5.9, 10.78], [4.57, 2.57, 11.04], [4.96, 7.7, 11.24], [0.09, 4.53, 11.47], [0.09, 0.61, 11.47], [0.92, 9.05, 11.82], [0.92, 6.36, 11.82], [1.83, 1.22, 12.09], [1.83, 3.91, 12.09], [2.66, 5.75, 12.4], [2.66, 9.66, 12.4], [3.27, 2.57, 12.63], [3.65, 7.7, 12.78], [4.33, 0.76, 13.04], [4.33, 4.38, 13.04], [2.53, 9.52, 14.42], [2.53, 5.89, 14.42], [3.21, 2.57, 14.68], [3.6, 7.7, 14.83], [4.2, 4.52, 15.06], [4.2, 0.62, 15.06], [5.03, 9.05, 15.37], [5.03, 6.36, 15.37], [0.46, 1.22, 15.71], [0.46, 3.91, 15.71], [1.29, 5.75, 16.03], [1.29, 9.66, 16.03], [1.89, 2.57, 16.26], [2.28, 7.7, 16.4], [2.96, 0.76, 16.66], [2.96, 4.38, 16.66], [1.16, 9.52, 18.05], [1.16, 5.89, 18.05], [1.84, 2.57, 18.31], [2.23, 7.7, 18.45], [2.83, 4.52, 18.68], [2.83, 0.62, 18.68], [3.66, 9.05, 19.0], [3.66, 6.36, 19.0], [4.56, 1.22, 19.34], [4.56, 3.91, 19.34], [5.39, 5.75, 19.65], [5.39, 9.66, 19.65], [0.52, 2.57, 19.88], [0.91, 7.7, 20.02], [1.59, 0.76, 20.28], [1.59, 4.38, 20.28], [5.26, 9.52, 21.67], [5.26, 5.89, 21.67], [0.47, 2.57, 21.93], [0.86, 7.7, 22.08], [1.46, 4.52, 22.3], [1.46, 0.62, 22.3], [2.29, 9.05, 22.62], [2.29, 6.36, 22.62], [3.19, 1.22, 22.96], [3.19, 3.91, 22.96], [4.02, 5.75, 23.27], [4.02, 9.66, 23.27], [4.63, 2.57, 23.5], [5.01, 7.7, 23.65], [0.22, 0.76, 23.91], [0.22, 4.38, 23.91], [3.89, 9.52, 25.3], [3.89, 5.89, 25.3], [4.58, 2.57, 25.55], [4.96, 7.7, 25.7], [0.09, 4.52, 25.93], [0.09, 0.62, 25.93], [0.91, 9.05, 26.21], [0.92, 6.36, 26.25], [1.82, 1.25, 26.53], [1.83, 3.91, 26.58], [2.65, 5.74, 26.91], [2.64, 9.71, 26.79], [3.29, 2.6, 27.17], [3.63, 7.7, 27.25], [4.32, 0.79, 27.52], [4.35, 4.34, 27.6], [2.51, 9.57, 28.76], [2.45, 5.85, 28.91], [3.11, 2.59, 29.3], [3.57, 7.71, 29.27], [4.15, 4.5, 29.72], [4.26, 0.66, 29.55], [4.92, 9.08, 29.97], [4.99, 6.32, 29.75], [0.5, 1.32, 29.97], [0.23, 3.91, 30.84], [1.27, 5.95, 30.53], [1.39, 9.66, 30.24], [1.95, 2.54, 30.97], [2.04, 7.81, 30.61], [2.81, 0.55, 31.1], [2.78, 4.6, 31.21], [0.9, 6.32, 48.81], [3.63, 7.4, 48.81], [1.81, 7.92, 48.38], [4.55, 0.67, 48.38], [3.12, 9.75, 47.87], [0.38, 9.11, 47.87], [1.55, 0.37, 47.09], [4.29, 8.22, 47.09], [2.28, 7.32, 46.62], [5.02, 6.41, 46.63], [4.12, 8.94, 45.32], [1.38, 9.91, 45.32], [4.85, 0.45, 44.94], [2.12, 8.14, 44.94], [0.63, 7.14, 44.22], [3.36, 6.58, 44.23], [4.61, 8.15, 43.5], [1.87, 0.44, 43.51], [5.36, 9.94, 43.16], [2.63, 8.92, 43.16], [1.71, 6.35, 41.76], [4.44, 7.36, 41.76], [2.45, 8.14, 41.42], [5.19, 0.44, 41.41], [3.7, 9.7, 40.69], [0.96, 9.15, 40.69], [2.21, 0.45, 39.97], [4.94, 8.14, 39.97], [2.96, 7.37, 39.62], [0.22, 6.36, 39.62], [4.78, 8.92, 38.23], [2.04, 9.93, 38.23], [0.05, 0.43, 37.88], [2.79, 8.15, 37.88], [1.31, 7.15, 37.2], [4.04, 6.6, 37.18], [5.31, 8.18, 36.46], [2.53, 0.42, 36.45], [0.57, 9.97, 36.06], [3.29, 8.93, 36.02], [2.39, 6.34, 34.76], [5.3, 7.35, 34.8], [2.94, 8.11, 34.33], [0.48, 0.62, 34.29], [4.57, 9.81, 33.51], [1.64, 9.24, 33.45], [3.08, 0.49, 32.95], [5.5, 8.09, 33.06], [3.73, 7.37, 32.76], [0.94, 6.44, 32.52], [0.9, 1.19, 48.81], [3.63, 2.26, 48.81], [1.81, 2.78, 48.38], [4.55, 5.81, 48.38], [3.12, 4.62, 47.87], [0.38, 3.97, 47.87], [1.55, 5.5, 47.09], [4.29, 3.09, 47.09], [2.28, 2.18, 46.62], [5.02, 1.27, 46.63], [4.12, 3.81, 45.32], [1.38, 4.78, 45.32], [4.85, 5.59, 44.94], [2.12, 3.0, 44.94], [0.63, 2.0, 44.22], [3.36, 1.45, 44.23], [4.61, 3.02, 43.5], [1.87, 5.57, 43.51], [5.36, 4.8, 43.16], [2.63, 3.79, 43.16], [1.71, 1.22, 41.76], [4.44, 2.23, 41.76], [2.45, 3.0, 41.42], [5.19, 5.58, 41.41], [3.7, 4.57, 40.69], [0.96, 4.01, 40.69], [2.21, 5.58, 39.97], [4.94, 3.01, 39.97], [2.96, 2.23, 39.62], [0.22, 1.22, 39.62], [4.78, 3.79, 38.23], [2.04, 4.8, 38.23], [0.05, 5.57, 37.88], [2.79, 3.01, 37.88], [1.3, 2.0, 37.15], [4.02, 1.43, 37.18], [5.27, 3.02, 36.44], [2.56, 5.58, 36.49], [0.55, 4.8, 36.15], [3.27, 3.8, 36.11], [2.38, 1.19, 34.69], [5.05, 2.27, 34.72], [2.99, 3.03, 34.4], [0.49, 5.59, 34.41], [4.43, 4.67, 33.69], [1.6, 4.13, 33.68], [2.98, 5.59, 32.93], [5.32, 3.23, 32.81], [3.5, 2.42, 32.62], [0.92, 1.71, 32.56]], "largest_force_eV_per_A": 0.073}, "notes_on_the_results": {"warnings": ["Alone, the slab of Ga₂O₃ carries a field, by which its bare levels were moved 0.13 eV."]}, "run_times": ["structure search with the learned potential PET-MAD and D3 (212 atoms): 490 s on 16 vCPUs (AMD EPYC).", "r²SCAN+rVV10 potentials and edges of a bulk crystal in our DFT code, 2 runs (10 to 16 atoms): 5 to 6 s each on 16 vCPUs (AMD EPYC).", "HSE06 band edges of a bulk crystal in our DFT code, 2 runs (10 to 16 atoms): 7 to 13 s each on 16 vCPUs (AMD EPYC).", "r²SCAN+rVV10 relaxation of a slab in our DFT code, 3 runs (100 to 212 atoms): 69 to 827 s each on 16 vCPUs (AMD EPYC).", "r²SCAN+rVV10 single point of a slab in our DFT code, 3 runs (100 to 212 atoms): 33 to 336 s each on 16 vCPUs (AMD EPYC)."]}